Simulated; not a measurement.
{"material": "GeO₂ on Ge(111)", "what": "A dielectric film's permittivity, and the inverse capacitance of its ideal interface, calculated in r²SCAN+rVV10", "check_against_measurements": "Neither the interface capacitance nor the permittivity was checked against measurements on such a channel. On six capacitors the same method's interface capacitance failed its check, doing worse than guessing. So it is only this model interface's, and shouldn't be taken for a real device's.", "starting_cell": "The slab has 31 Å of Ge(111), at r²SCAN's lattice constant (a = 5.676 Å), under 16 Å of GeO₂. The oxide is one small network of GeO₄ tetrahedra, of about 3.8 g/cm³ on average, which stands in for the glass but repeats with the cell. The middle of its widest cage is about 2.7 Å from the nearest atom. No bond dangles, and hydrogen closes both outer faces. The cell has four Ge atoms that bond both to O and to the semiconductor. They lie in one plane, and each has one O neighbour. It is from 96 networks that were annealed by switching bonds under a model of springs. Of the denser ones, the learned potential PET-MAD picked and annealed four of low energy, and r²SCAN's energies chose among those. A real interface has many local structures, and this is only one. It was relaxed in r²SCAN with its top free. Two dozen coolings of 3 ps with PET-MAD, which began at 700 to 1900 K, all returned to it. Those r²SCAN runs were in the DFT code. The runs that made it aren't among those below.", "relaxation": "r²SCAN+rVV10 in the DFT code relaxed that cell again, to 0.01 eV/Å, on r²SCAN's lattice, at which it leaves the channel in slight tension (about 0.6% in Ge), with no spin and with only its lowest 3 Å held. No atom moved more than 0.54 Å. It wasn't searched for unstable modes.", "warnings": ["The channel is only about 2 to 3 nm thick, so it is a quantum well and not a wafer's inversion layer. The inverse capacitance includes the carriers' depth in it, and so depends on its thickness, on their sign and density, and on whether the interface holds them. In many such cells they spread through the whole well.", "The k-mesh is too coarse to resolve the subbands away from Γ, or any other valleys, and there is no spin–orbit coupling. Neither effect was tested.", "So small a cell of a glass gives only rough values."], "definitions": "The permittivity is along the film's normal. For a film of thickness t, 1/C per area is t/(ε ε₀) plus this one interface's inverse capacitance, and a capacitor's other interface adds its own. t counts from an arbitrary plane between the two sides, at the height 38.96 Å in the structure below, and each Å by which that plane is moved into the film adds 11.29/ε m²/F. A negative value only means that the film acts thinner than t. The added oxide thickness is the same quantity in Å of SiO₂. The channel's quantum capacitance is left out, and is a further term in series, which can be far larger.", "with_relaxed_ions": {"method": "r²SCAN+rVV10, on 4×4 k-points with 0.026 eV of Fermi–Dirac smearing. A charged sheet over the film draws in 3×10¹² holes per cm², and the values come from a straight line through the potential's change in the film. The ions relax in its field, at 0 K, with the film free along its normal and in shear but clamped in its plane. Constant forces cancel those that the first relaxation left.", "program": "The DFT code (PAW, 500 eV)", "known_error": "The inverse capacitance depends on the model by several m²/F. Two of CaF₂ on Si(111), with 20 and 30 Å of Si, differ by 3.2. Four of SiO₂ on Si(001), with different bonding, were nearly 5 apart in a trial, which missed our bar of 2.9. The permittivity's error is unknown here. In thicker, unstrained crystalline films on metals it was a median of 4% from measurements, but four of five above 30 were 18 to 110% too high.", "warnings": ["Some of these results are doubtful; see the notes after them."], "why_null": "The film is too thin or uneven for one permittivity, which varies by 14% in its middle. The inverse capacitance's own estimated error is 2.9 m²/F.", "errors_from_the_lines_bend_and_any_leak_alone": {"permittivity": 0.7, "inverse_capacitance_m2_per_F": 3.0}, "static_permittivity": null, "inverse_interface_capacitance_m2_per_F": null, "added_oxide_thickness_A": null, "notes_on_the_results": {"warnings": ["The gate stack's results may be inaccurate because the permittivity varies by 14.3% near the middle of the film. Use a thicker film of one material."]}}, "with_frozen_ions": {"method": "r²SCAN+rVV10, on 4×4 k-points with 0.026 eV of Fermi–Dirac smearing. A charged sheet over the film draws in 3×10¹² holes per cm², and the values come from a straight line through the potential's change in the film. The ions are frozen.", "program": "The DFT code (PAW, 500 eV)", "known_error": "The inverse capacitance depends on the model by several m²/F. Two of CaF₂ on Si(111), with 20 and 30 Å of Si, differ by 3.2. Four of SiO₂ on Si(001), with different bonding, were nearly 5 apart in a trial, which missed our bar of 2.9. The permittivity's error is unknown here. In thicker, unstrained crystalline films on metals it was 5% too high on average.", "warnings": ["Some of these results are doubtful; see the notes after them."], "why_null": "The film is too thin or uneven for one permittivity, which varies by 9% in its middle. The inverse capacitance's own estimated error is 3.5 m²/F.", "errors_from_the_lines_bend_and_any_leak_alone": {"permittivity": 0.2, "inverse_capacitance_m2_per_F": 4.0}, "electronic_permittivity": null, "inverse_interface_capacitance_m2_per_F": null, "added_oxide_thickness_A": null, "notes_on_the_results": {"warnings": ["The gate stack's results may be inaccurate because the permittivity varies by 9.0% near the middle of the film. Use a thicker film of one material."]}}, "structure": {"about": "As relaxed above.", "cell_in_the_plane_A": [[8.027, 0.0], [-4.014, 6.952]], "symbols": "Ge Ge Ge Ge Ge Ge Ge Ge Ge Ge Ge Ge Ge Ge Ge Ge Ge Ge Ge Ge Ge Ge Ge Ge Ge Ge Ge Ge Ge Ge Ge Ge Ge Ge Ge Ge Ge Ge Ge Ge Ge Ge Ge Ge Ge Ge Ge Ge Ge Ge Ge Ge Ge Ge Ge Ge Ge Ge Ge Ge Ge Ge Ge Ge Ge Ge Ge Ge Ge Ge Ge Ge Ge Ge Ge Ge Ge Ge Ge Ge H H H H Ge Ge Ge Ge Ge Ge Ge Ge Ge Ge Ge Ge Ge Ge Ge Ge Ge Ge Ge H H H H O O O O O O O O O O O O O O O O O O O O O O O O O O O O O O O O O O O O O O", "positions_A": "3.99 6.84 38.20; 2.09 3.61 38.19; -1.99 3.53 38.02; 0.03 6.91 38.15; 0.05 4.64 37.30; 4.05 4.63 37.16; 6.05 1.15 37.43; 1.99 1.20 37.63; 0.03 4.63 34.87; 4.01 4.66 34.77; 6.03 1.18 34.96; 2.01 1.18 35.09; 4.00 2.30 34.13; 2.00 5.84 34.06; -1.97 5.84 34.12; 0.03 2.30 34.13; 4.01 2.31 31.68; 2.01 5.82 31.62; -1.98 5.83 31.67; 0.02 2.31 31.68; 4.03 6.96 30.83; 2.02 3.49 30.86; 6.03 3.49 30.90; 0.01 6.97 30.81; 4.03 6.96 28.39; 2.02 3.48 28.41; 6.03 3.49 28.43; 0.01 6.97 28.37; 0.01 4.64 27.60; 4.03 4.64 27.60; 6.03 1.18 27.59; 2.01 1.17 27.57; 0.01 4.64 25.14; 4.02 4.64 25.15; 6.03 1.17 25.14; 2.01 1.17 25.13; 4.02 2.33 24.32; 2.01 5.80 24.34; -2.00 5.80 24.33; 0.01 2.33 24.32; 4.02 2.32 21.88; 2.01 5.80 21.89; -2.00 5.80 21.88; 0.01 2.33 21.87; 4.02 6.96 21.07; 2.01 3.48 21.07; 6.03 3.48 21.06; 0.01 6.96 21.07; 4.02 6.96 18.62; 2.01 3.48 18.62; 6.02 3.48 18.61; 0.01 6.96 18.62; 0.00 4.64 17.81; 4.02 4.64 17.80; 6.02 1.16 17.81; 2.01 1.16 17.81; 0.00 4.64 15.36; 4.02 4.64 15.36; 6.02 1.16 15.36; 2.01 1.16 15.36; 4.02 2.32 14.55; 2.01 5.80 14.55; -2.00 5.80 14.55; 0.00 2.32 14.55; 4.02 2.32 12.10; 2.01 5.80 12.10; -2.01 5.80 12.10; 0.00 2.32 12.10; 4.02 6.95 11.29; 2.01 3.48 11.29; 6.02 3.48 11.29; 0.00 6.95 11.29; 0.00 0.00 8.85; 2.01 3.48 8.85; -2.01 3.48 8.85; 4.01 0.00 8.85; 0.00 4.63 8.03; 4.01 4.63 8.03; 6.02 1.16 8.03; 2.01 1.16 8.03; 0.00 4.63 6.50; 4.01 4.63 6.50; 6.02 1.16 6.50; 2.01 1.16 6.50; 0.86 3.37 46.18; -0.15 0.86 50.75; 3.06 5.22 40.88; -2.66 5.79 48.76; 4.64 0.06 41.40; 4.67 5.91 45.70; 6.62 1.20 45.76; 0.31 2.61 53.30; 4.49 0.64 53.26; -0.16 2.66 43.29; 4.88 0.99 50.05; 5.51 3.41 41.31; 3.91 2.72 45.55; 3.08 3.53 49.65; 3.18 3.21 54.66; 2.30 0.90 43.36; 3.81 5.04 52.29; -1.38 5.16 53.60; 0.42 5.05 48.72; 1.81 7.03 53.68; 3.47 3.35 56.14; -1.99 4.49 54.82; -0.90 1.96 53.94; 2.33 3.92 39.94; -2.50 5.30 52.25; 0.82 1.84 51.82; 3.95 4.77 48.79; 1.23 6.56 49.05; -0.78 6.77 42.39; 0.97 0.35 49.54; 1.08 1.76 42.43; 4.13 0.53 51.55; 5.07 1.74 41.19; 0.39 4.83 46.98; -0.19 2.06 46.70; 1.92 5.99 41.98; -1.03 3.67 42.18; 5.02 1.61 46.34; 1.36 3.70 49.35; 4.44 2.31 53.83; 3.43 2.06 44.02; 6.45 1.77 50.25; 2.52 2.98 46.59; 1.60 2.50 54.47; 4.74 4.23 45.22; -2.65 6.99 44.54; 3.35 3.64 51.38; 3.24 4.82 53.93; -0.86 6.77 54.05; 4.24 4.45 41.93; -2.21 4.02 39.72; 6.67 1.65 44.07; -1.20 5.06 49.39; 3.74 6.55 39.95; 3.74 1.99 49.18; 0.19 6.39 39.84; 0.67 3.66 44.47; 3.09 6.47 51.60; 0.03 4.32 52.97; 3.00 6.45 45.94; -2.35 6.17 47.09"}, "run_times": ["r²SCAN+rVV10 relaxation of the stack in the DFT code (145 atoms): 622 s on 32 vCPUs (AMD EPYC).", "r²SCAN+rVV10 gating of the stack with frozen ions in the DFT code (145 atoms): 870 s on 32 vCPUs (AMD EPYC).", "r²SCAN+rVV10 gating of the stack with relaxed ions in the DFT code (145 atoms): 3,631 s on 60 vCPUs (Intel Xeon)."]}